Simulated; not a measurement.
{"series": "Diffusion of Si along grain boundaries of Ag (fcc)", "what_changes": "the boundary", "about": "These values are gathered from the members' own records, and the series may have further members that aren't given here. A pair of members is compared in the methods that have both. The methods disagree on it if two put it in opposite orders, each by more than any stated margin, and it's otherwise too close to tell if one is within that margin. Signs are counted likewise. A percentage is null where the mean size is within the margin. Agreement between methods doesn't show that they're right.", "quantities": [{"quantity": "activation energy in the easiest direction, in eV", "methods_and_checks": ["r²SCAN forms and saddles in the DFT code, from a learned potential's search, with the other methods as single points on those structures, scaled to their own lattices. They're at 0 K, with one defect in a small periodic cell. Each activation energy counts from the lowest state in its own cell, so a boundary that binds the mover can have a higher one than the crystal and still carry more. H, B, C, N and O were made to travel only as interstitials. This sort missed its lab check, of activation energies in metals. Differences between guests in one metal were off by 0.41 eV, or 148% of their measured size. Differences between metals' self-diffusion were off by 0.50 eV, or 54% of their measured size. Most guests' measurements are of the triple product, which includes segregation, and were compared with the route's top over the guest in the perfect crystal. The median of three of our higher-energy boundaries stood for a polycrystal. Each was taken in its easiest direction, though a real polycrystal needs the harder ones too."], "members": [{"member": "Σ11 (113)[1-10] symmetric tilt boundary", "r²SCAN": 1.09, "PBEsol": 1.26, "RPBE": 0.9}, {"member": "Σ5 (310)[001] symmetric tilt boundary", "r²SCAN": 0.49, "PBEsol": 0.57, "RPBE": 0.49}, {"member": "Σ5 (210)[001] symmetric tilt boundary", "note": "For Si as an interstitial, or on a site beside an interstitial Ag atom, at the boundary: its highest hop along [1-20] moves 5 atoms at once, by 8.2 Å in all, in a cell only 8.2 Å wide, so its barrier may depend on that width.", "r²SCAN": 0.72, "PBEsol": 0.88, "RPBE": 0.63}], "agreement": {"margin": 0.05, "all methods": {"on_each_member's_sign": {"agree": 3, "disagree": 0}, "on_each_pair's_order": {"agree": 3, "disagree": 0}}, "PBEsol against r²SCAN": {"on_each_member's_sign": {"agree": 3, "disagree": 0}, "on_each_pair's_order": {"agree": 3, "disagree": 0}, "mean_difference": 0.137, "mean_absolute_difference_as_percent_of_the_mean_size": 17.8, "mean_absolute_difference_in_changes_between_members_as_percent_of_their_mean_size": 15.0}, "RPBE against r²SCAN": {"on_each_member's_sign": {"agree": 3, "disagree": 0}, "on_each_pair's_order": {"agree": 3, "disagree": 0}, "mean_difference": -0.0933, "mean_absolute_difference_as_percent_of_the_mean_size": 12.2, "mean_absolute_difference_in_changes_between_members_as_percent_of_their_mean_size": 31.7}}}, {"quantity": "segregation energy of the lowest state, in eV (negative where it's bound)", "methods_and_checks": ["r²SCAN forms and saddles in the DFT code, from a learned potential's search, with the other methods as single points on those structures, scaled to their own lattices. They're at 0 K, with one defect in a small periodic cell. Each activation energy counts from the lowest state in its own cell, so a boundary that binds the mover can have a higher one than the crystal and still carry more. H, B, C, N and O were made to travel only as interstitials. This sort missed its lab check, of activation energies in metals. Differences between guests in one metal were off by 0.41 eV, or 148% of their measured size. Differences between metals' self-diffusion were off by 0.50 eV, or 54% of their measured size. Most guests' measurements are of the triple product, which includes segregation, and were compared with the route's top over the guest in the perfect crystal. The median of three of our higher-energy boundaries stood for a polycrystal. Each was taken in its easiest direction, though a real polycrystal needs the harder ones too."], "members": [{"member": "Σ11 (113)[1-10] symmetric tilt boundary", "r²SCAN": -0.06, "PBEsol": -0.12, "RPBE": -0.05}, {"member": "Σ5 (310)[001] symmetric tilt boundary", "r²SCAN": -0.56, "PBEsol": -0.64, "RPBE": -0.54}, {"member": "Σ5 (210)[001] symmetric tilt boundary", "note": "For Si as an interstitial, or on a site beside an interstitial Ag atom, at the boundary: its highest hop along [1-20] moves 5 atoms at once, by 8.2 Å in all, in a cell only 8.2 Å wide, so its barrier may depend on that width.", "r²SCAN": -0.55, "PBEsol": -0.69, "RPBE": -0.55}], "agreement": {"margin": 0.05, "all methods": {"on_each_member's_sign": {"agree": 2, "disagree": 0, "too_close_to_tell": 1}, "on_each_pair's_order": {"agree": 2, "disagree": 0, "too_close_to_tell": 1}}, "PBEsol against r²SCAN": {"on_each_member's_sign": {"agree": 3, "disagree": 0}, "on_each_pair's_order": {"agree": 2, "disagree": 0, "too_close_to_tell": 1}, "mean_difference": -0.0933, "mean_absolute_difference_as_percent_of_the_mean_size": 23.9, "mean_absolute_difference_in_changes_between_members_as_percent_of_their_mean_size": 16.0}, "RPBE against r²SCAN": {"on_each_member's_sign": {"agree": 2, "disagree": 0, "too_close_to_tell": 1}, "on_each_pair's_order": {"agree": 2, "disagree": 0, "too_close_to_tell": 1}, "mean_difference": 0.01, "mean_absolute_difference_as_percent_of_the_mean_size": 2.6, "mean_absolute_difference_in_changes_between_members_as_percent_of_their_mean_size": 4.0}}}, {"quantity": "activation energy in the easiest direction less the perfect crystal's, in eV", "methods_and_checks": ["r²SCAN forms and saddles in the DFT code, from a learned potential's search, with the other methods as single points on those structures, scaled to their own lattices. They're at 0 K, with one defect in a small periodic cell. Each activation energy counts from the lowest state in its own cell, so a boundary that binds the mover can have a higher one than the crystal and still carry more. H, B, C, N and O were made to travel only as interstitials. This sort missed its lab check, of activation energies in metals. Differences between guests in one metal were off by 0.41 eV, or 148% of their measured size. Differences between metals' self-diffusion were off by 0.50 eV, or 54% of their measured size. Most guests' measurements are of the triple product, which includes segregation, and were compared with the route's top over the guest in the perfect crystal. The median of three of our higher-energy boundaries stood for a polycrystal. Each was taken in its easiest direction, though a real polycrystal needs the harder ones too."], "members": [{"member": "Σ11 (113)[1-10] symmetric tilt boundary", "r²SCAN": -0.07, "PBEsol": -0.1, "RPBE": -0.07}, {"member": "Σ5 (310)[001] symmetric tilt boundary", "r²SCAN": -0.67, "PBEsol": -0.79, "RPBE": -0.48}, {"member": "Σ5 (210)[001] symmetric tilt boundary", "note": "For Si as an interstitial, or on a site beside an interstitial Ag atom, at the boundary: its highest hop along [1-20] moves 5 atoms at once, by 8.2 Å in all, in a cell only 8.2 Å wide, so its barrier may depend on that width.", "r²SCAN": -0.44, "PBEsol": -0.48, "RPBE": -0.34}], "agreement": {"margin": 0.05, "all methods": {"on_each_member's_sign": {"agree": 3, "disagree": 0}, "on_each_pair's_order": {"agree": 3, "disagree": 0}}, "PBEsol against r²SCAN": {"on_each_member's_sign": {"agree": 3, "disagree": 0}, "on_each_pair's_order": {"agree": 3, "disagree": 0}, "mean_difference": -0.0633, "mean_absolute_difference_as_percent_of_the_mean_size": 16.1, "mean_absolute_difference_in_changes_between_members_as_percent_of_their_mean_size": 15.0}, "RPBE against r²SCAN": {"on_each_member's_sign": {"agree": 3, "disagree": 0}, "on_each_pair's_order": {"agree": 3, "disagree": 0}, "mean_difference": 0.0967, "mean_absolute_difference_as_percent_of_the_mean_size": 24.6, "mean_absolute_difference_in_changes_between_members_as_percent_of_their_mean_size": 31.7}}}, {"quantity": "activation energy of that mover's dilute flux in the easiest direction less the perfect crystal's, in eV (with the segregation energy counted)", "methods_and_checks": ["r²SCAN forms and saddles in the DFT code, from a learned potential's search, with the other methods as single points on those structures, scaled to their own lattices. They're at 0 K, with one defect in a small periodic cell. Each activation energy counts from the lowest state in its own cell, so a boundary that binds the mover can have a higher one than the crystal and still carry more. H, B, C, N and O were made to travel only as interstitials. This sort missed its lab check, of activation energies in metals. Differences between guests in one metal were off by 0.41 eV, or 148% of their measured size. Differences between metals' self-diffusion were off by 0.50 eV, or 54% of their measured size. Most guests' measurements are of the triple product, which includes segregation, and were compared with the route's top over the guest in the perfect crystal. The median of three of our higher-energy boundaries stood for a polycrystal. Each was taken in its easiest direction, though a real polycrystal needs the harder ones too."], "members": [{"member": "Σ11 (113)[1-10] symmetric tilt boundary", "r²SCAN": -0.12, "PBEsol": -0.21, "RPBE": -0.13}, {"member": "Σ5 (310)[001] symmetric tilt boundary", "r²SCAN": -1.23, "PBEsol": -1.43, "RPBE": -1.02}, {"member": "Σ5 (210)[001] symmetric tilt boundary", "note": "For Si as an interstitial, or on a site beside an interstitial Ag atom, at the boundary: its highest hop along [1-20] moves 5 atoms at once, by 8.2 Å in all, in a cell only 8.2 Å wide, so its barrier may depend on that width.", "r²SCAN": -0.99, "PBEsol": -1.17, "RPBE": -0.89}], "agreement": {"margin": 0.05, "all methods": {"on_each_member's_sign": {"agree": 3, "disagree": 0}, "on_each_pair's_order": {"agree": 3, "disagree": 0}}, "PBEsol against r²SCAN": {"on_each_member's_sign": {"agree": 3, "disagree": 0}, "on_each_pair's_order": {"agree": 3, "disagree": 0}, "mean_difference": -0.157, "mean_absolute_difference_as_percent_of_the_mean_size": 20.1, "mean_absolute_difference_in_changes_between_members_as_percent_of_their_mean_size": 9.9}, "RPBE against r²SCAN": {"on_each_member's_sign": {"agree": 3, "disagree": 0}, "on_each_pair's_order": {"agree": 3, "disagree": 0}, "mean_difference": 0.1, "mean_absolute_difference_as_percent_of_the_mean_size": 13.7, "mean_absolute_difference_in_changes_between_members_as_percent_of_their_mean_size": 19.8}}}]}